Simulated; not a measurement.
{"property": "how strain changes a point defect's energies", "host": "polar Hf0.5Zr0.5O2 with its cations ordered", "formula": "HfZrO4", "defect": "Ta on a site of Hf", "symbol": "Ta_Hf", "method": "Plane-wave PAW DFT, in a supercell of 144 sites with one k-point away from Γ, Gaussian smearing of 0.01 eV and no symmetry, at 0 K and without vibrations, dispersion or spin–orbit coupling. Each charge starts from its own lowest site, structure and spin, which a search of many sites, rebonded shapes and random moves had found in r²SCAN and HSE06, without strain and with an older build. HSE06 relaxed the atoms to 0.005 eV/Å without strain, and to 0.01 at each strain of the series. DD-r²SCAN and r²SCAN each moved the atoms again, without strain. Each method has its own lattice and elastic constants, and its cutoff's middle is 510 eV in HSE06, 570 eV in DD-r²SCAN and 570 eV in r²SCAN. DD-r²SCAN is a dielectric-dependent global hybrid on r²SCAN, whose 20.5% of exact exchange is the inverse of r²SCAN's optical permittivity. Each relaxed cell was searched for lower electronic states, with an open shell's net spin held. A strained one starts from the unstrained structure and magnetic order, so another form may come lower under strain. Dipoles come from the stress less the perfect supercell's, averaged over the defect's own symmetry. Charged formation energies have Kumagai and Oba's correction, with r²SCAN's static permittivity and its slope in the strain. Their dipoles take the band edge's own slope, in place of the program's estimated offset.", "known_error": "Against measurements, and as a share of their mean size, HSE06 missed the volumes of 12 dopants in Si, Ge, GaAs and diamond by 20% on average, the pressure shifts of 16 levels in Si, Ge, GaAs and InP by 19%, and the traceless dipoles of 6 defects in Si and diamond by 26%, with every clear sign right. Most of those levels' shifts are largely the band's own. No other host was checked, and so no oxide or nitride.", "definitions": "Strain and stress are positive in tension. The conventional cell's a lies along x and its b in the plane of x and y, and tensors are listed as xx, yy, zz, yz, xz and xy. The elastic dipole is minus the formation energy's slope in the strain, with the atoms' chemical potentials fixed. The relaxation volume is that energy's slope in the pressure, where 1 Å³ is 6.24 meV/GPa. It's the crystal's change of volume at a fixed number of sites. An atom's listed neighbours are only its nearest, and may leave out bonds that are over about a tenth longer. A charged defect's values depend on where its electrons go, and have the Fermi level tied to the valence band's top unless they name the conduction band. Where a strain splits either edge, dipoles and slopes take its mean, while the series takes the highest valence state and the lowest conduction one. Under biaxial strain the crystal is a film on the named plane with a free face, and under uniaxial stress a bar along the named direction with free sides, both by linear elasticity. The values hold only for the printed form and its copies under the host's symmetry. Any form on an unlike site or along an unlike bond wasn't strained, though it can lie close in energy and have slopes of the other sign.", "notes": ["By the search it can also take the charge -4 and -3, at which it wasn't strained.", "All the methods share a supercell and k-point that needn't have the host's symmetry. Where an unpaired electron has nearly equal orbitals to choose from, that can pick one or turn the dipole."], "host_crystal": {"space_group": "Pc", "a_b_c_Å": {"HSE06": [5.256, 5.046, 5.072], "DD-r²SCAN": [5.242, 5.034, 5.059], "r²SCAN": [5.265, 5.051, 5.078]}, "β_in_HSE06_degrees": 90.2, "volume_per_atom_Å3": {"HSE06": 11.21, "DD-r²SCAN": 11.13, "r²SCAN": 11.25}, "bulk_modulus_GPa": {"HSE06": 215, "DD-r²SCAN": 227, "r²SCAN": 214}, "elastic_constants_in_HSE06_GPa": {"C11": 370, "C12": 141, "C13": 105, "C22": 415, "C23": 132, "C25": 3, "C33": 406, "C35": 3, "C44": 95, "C46": -2, "C55": 88, "C66": 130}, "band_gap_eV": {"HSE06": 5.63, "DD-r²SCAN": 6.36, "r²SCAN": 4.47}, "gap_under_pressure_meV_per_GPa": {"HSE06": 10.9, "DD-r²SCAN": 13.5, "r²SCAN": 13.0}, "dipole_to_add_per_unit_charge_for_the_conduction_band_in_HSE06_eV": [-0.3, 3.6, 4.3, 0.0, 0.6, 0.0]}, "states": [{"charge": 1, "net_spin_μB": 0, "structure_in_HSE06": {"point_group_within_0.1_Å": "1", "in_words": "One Ta has 7 O at 1.92 to 2.20 Å, and lies on a site of Hf, which in the perfect crystal has 7 neighbours at a mean 2.15 Å.", "nearest_atoms_Å": ["Ta 0.00 0.00 0.00", "O -0.86 1.58 -0.66", "O 0.97 -1.29 -1.22", "O 0.48 0.98 1.72", "O -1.32 -0.95 1.23", "O 1.69 0.97 -0.66", "O -1.55 -0.94 -1.23", "O 1.24 -1.32 1.24"]}, "Bader_charges_and_volumes_in_HSE06": "Ta +3.11 e and 8.9 Å³; the perfect host's Hf +2.78 e and 9.7 Å³; the perfect host's O -1.38 e and 11.9 Å³; the perfect host's Zr +2.74 e and 9.8 Å³", "elastic_dipole_eV": {"HSE06": [-1.7, -7.0, -5.6, 0.7, -0.1, -0.9], "DD-r²SCAN": [-2.3, -7.4, -6.0, 0.7, 0.0, -0.8], "r²SCAN": [-1.7, -6.6, -5.4, 0.6, 0.0, -0.8]}, "relaxation_volume_Å3": {"HSE06": -3.4, "DD-r²SCAN": -3.6, "r²SCAN": -3.3}, "relaxation_volume_with_the_Fermi_level_at_the_conduction_band_Å3": {"HSE06": -1.6, "DD-r²SCAN": -1.4, "r²SCAN": -1.2}, "slopes_of_the_formation_energy": {"meV_per_%_of_biaxial_strain": {"(0 0 1)": {"HSE06": 55, "DD-r²SCAN": 61, "r²SCAN": 51}}, "meV_per_%_of_strain_under_uniaxial_stress": {"[1 0 0]": {"HSE06": -12, "DD-r²SCAN": -10, "r²SCAN": -12}}}}, {"charge": 0, "net_spin_μB": 1, "structure_in_HSE06": {"point_group_within_0.04_Å": "1", "in_words": "One Ta has 7 O at 2.03 to 2.26 Å, and lies on a site of Hf, which in the perfect crystal has 7 neighbours at a mean 2.15 Å. The largest moments, in μB, are 0.70 on Ta.", "nearest_atoms_Å": ["Ta 0.00 0.00 0.00", "O -0.93 -1.64 -0.77", "O 0.47 -0.96 1.73", "O 1.01 1.32 -1.27", "O 1.68 -1.02 -0.76", "O -1.41 0.96 1.26", "O 1.20 1.39 1.25", "O -1.59 0.97 -1.27"]}, "Bader_charges_and_volumes_in_HSE06": "Ta +2.70 e and 10.3 Å³", "elastic_dipole_eV": {"HSE06": [-2.8, -2.4, -1.6, 0.5, -0.5, 0.2], "DD-r²SCAN": [-2.5, -2.2, -1.3, 0.6, -0.5, 0.2], "r²SCAN": [-2.6, -2.1, -1.4, 0.4, -0.6, 0.2]}, "relaxation_volume_Å3": {"HSE06": -1.7, "DD-r²SCAN": -1.4, "r²SCAN": -1.5}, "slopes_of_the_formation_energy": {"meV_per_%_of_biaxial_strain": {"(0 0 1)": {"HSE06": 42, "DD-r²SCAN": 39, "r²SCAN": 38}}, "meV_per_%_of_strain_under_uniaxial_stress": {"[1 0 0]": {"HSE06": 18, "DD-r²SCAN": 17, "r²SCAN": 17}}}}, {"charge": -1, "net_spin_μB": 2, "structure_in_HSE06": {"point_group_within_0.04_Å": "1", "in_words": "One Ta has 7 O at 2.11 to 2.29 Å, and lies on a site of Hf, which in the perfect crystal has 7 neighbours at a mean 2.15 Å. The largest moments, in μB, are 1.29 on Ta.", "nearest_atoms_Å": ["Ta 0.00 0.00 0.00", "O -0.95 1.73 -0.74", "O 0.49 1.04 1.77", "O -1.48 -0.93 1.27", "O 1.70 1.09 -0.79", "O 1.08 -1.40 -1.26", "O 1.18 -1.38 1.30", "O -1.63 -0.97 -1.29"]}, "Bader_charges_and_volumes_in_HSE06": "Ta +2.29 e and 12.0 Å³", "elastic_dipole_eV": {"HSE06": [-1.7, 3.7, 2.6, -0.7, -0.4, 0.5], "DD-r²SCAN": [-0.7, 4.7, 3.7, -0.8, -0.5, 0.5], "r²SCAN": [-1.6, 3.5, 2.9, -0.8, -0.5, 0.4]}, "relaxation_volume_Å3": {"HSE06": 1.0, "DD-r²SCAN": 1.7, "r²SCAN": 1.1}, "relaxation_volume_with_the_Fermi_level_at_the_conduction_band_Å3": {"HSE06": -0.8, "DD-r²SCAN": -0.4, "r²SCAN": -1.0}, "slopes_of_the_formation_energy": {"meV_per_%_of_biaxial_strain": {"(0 0 1)": {"HSE06": -5, "DD-r²SCAN": -19, "r²SCAN": -2}}, "meV_per_%_of_strain_under_uniaxial_stress": {"[1 0 0]": {"HSE06": 32, "DD-r²SCAN": 28, "r²SCAN": 32}}}}], "levels": [{"transition": "(+1/0)", "above_the_valence_band_eV": {"HSE06": 4.67, "DD-r²SCAN": 5.02, "r²SCAN": 3.94}, "growth_of_its_distance_from_the_valence_band_meV_per_GPa": {"HSE06": 11, "DD-r²SCAN": 14, "r²SCAN": 11}, "growth_of_its_distance_from_the_conduction_band_meV_per_GPa": {"HSE06": 0, "DD-r²SCAN": 0, "r²SCAN": 2}}, {"transition": "(0/-1)", "above_the_valence_band_eV": {"HSE06": 5.1, "DD-r²SCAN": 5.46, "r²SCAN": 4.22}, "growth_of_its_distance_from_the_valence_band_meV_per_GPa": {"HSE06": 17, "DD-r²SCAN": 20, "r²SCAN": 16}, "growth_of_its_distance_from_the_conduction_band_meV_per_GPa": {"HSE06": -6, "DD-r²SCAN": -6, "r²SCAN": -3}}], "agreement_of_the_methods": "Each of the defect's volumes and slopes has 3 methods. Of the 14 that aren't close to zero, they agree on every sign, and their range is a median 17% of the largest size. They agree on the order of the charges' volumes.", "series_in_HSE06": {"hydrostatic_pressure": {"volume_change_%": [-1.5, 0.0, 1.5], "pressure_GPa": [3.38, 0.0, -3.06], "band_gap_eV": [5.668, 5.627, 5.598], "charge_+1": {"change_in_formation_energy_meV": [-73, 0, 61], "the_same_at_the_conduction_band_meV": [-32, 0, 32], "mean_distance_from_Ta_to_its_5_nearest_O_Å": [2.013, 2.015, 2.015]}, "charge_0": {"change_in_formation_energy_meV": [-34, 0, 34], "mean_distance_from_Ta_to_its_7_nearest_O_Å": [2.113, 2.124, 2.135]}, "charge_-1": {"change_in_formation_energy_meV": [25, 0, -14], "mean_distance_from_Ta_to_its_7_nearest_O_Å": [2.164, 2.177, 2.19]}, "(+1/0)_above_the_valence_band_eV": [4.708, 4.668, 4.641], "(0/-1)_above_the_valence_band_eV": [5.157, 5.099, 5.051]}, "biaxial_strain_on_(0 0 1)": {"strain_%": [-2.0, -1.0, 0.0, 1.0, 2.0], "stress_GPa": [-10.21, -4.89, 0.0, 4.36, 8.01], "volume_change_per_unit_strain": 1.42, "band_gap_eV": [5.648, 5.638, 5.627, 5.625, 5.643], "rise_of_the_valence_top_beyond_its_mean_slope_meV": [0, -1, 0, -4, -19], "charge_+1": {"change_in_formation_energy_meV": [-124, -60, 0, 45, 60], "the_same_at_the_conduction_band_meV": [-102, -48, 0, 43, 77], "mean_distance_from_Ta_to_its_5_nearest_O_Å": [2.012, 2.014, 2.015, 2.013, 2.008]}, "charge_0": {"change_in_formation_energy_meV": [-93, -45, 0, 39, 66], "mean_distance_from_Ta_to_its_7_nearest_O_Å": [2.102, 2.113, 2.124, 2.136, 2.153]}, "charge_-1": {"change_in_formation_energy_meV": [0.0, 4, 0, -4, 6], "mean_distance_from_Ta_to_its_7_nearest_O_Å": [2.153, 2.165, 2.177, 2.19, 2.203]}, "(+1/0)_above_the_valence_band_eV": [4.699, 4.684, 4.668, 4.663, 4.674], "(0/-1)_above_the_valence_band_eV": [5.192, 5.148, 5.099, 5.056, 5.038]}, "uniaxial_stress_along_[1 0 0]": {"strain_%": [-1.0, 0.0, 1.0], "stress_GPa": [-3.24, 0.0, 2.98], "volume_change_per_unit_strain": 0.55, "band_gap_eV": [5.607, 5.627, 5.648], "charge_+1": {"change_in_formation_energy_meV": [11, 0, -15], "the_same_at_the_conduction_band_meV": [-9, 0, 6], "mean_distance_from_Ta_to_its_5_nearest_O_Å": [2.016, 2.015, 2.012]}, "charge_0": {"change_in_formation_energy_meV": [-20, 0, 17], "mean_distance_from_Ta_to_its_7_nearest_O_Å": [2.12, 2.124, 2.128]}, "charge_-1": {"change_in_formation_energy_meV": [-34, 0, 30], "mean_distance_from_Ta_to_its_7_nearest_O_Å": [2.172, 2.177, 2.182]}, "(+1/0)_above_the_valence_band_eV": [4.638, 4.668, 4.7], "(0/-1)_above_the_valence_band_eV": [5.085, 5.099, 5.112]}}, "run_times": ["HSE06 relaxation and search for lower states of the perfect supercell, in the DFT code (144 atoms): 38 s on one H100.", "HSE06 relaxation and search for lower states, in the DFT code, 3 runs (144 atoms): 35 to 57 s each on one H200.", "HSE06 relaxations and searches for lower states under strain of the perfect supercell, in the DFT code, 2 runs (144 atoms): 71 to 140 s each on one H200.", "HSE06 relaxations and searches for lower states under strain of the perfect supercell, in the DFT code (144 atoms): 72 s on one H100.", "HSE06 relaxations and searches for lower states under strain, in the DFT code, 3 runs (144 atoms): 237 to 368 s each on one H200.", "DD-r²SCAN relaxation and search for lower states of the perfect supercell, in the DFT code (144 atoms): 51 s on one H100.", "DD-r²SCAN relaxation and search for lower states, in the DFT code, 3 runs (144 atoms): 48 to 96 s each on one H200.", "r²SCAN relaxation and search for lower states of the perfect supercell, in the DFT code (144 atoms): 185 s on 8 vCPUs (AMD EPYC).", "r²SCAN relaxation and search for lower states, in the DFT code, 3 runs (144 atoms): 292 to 464 s each on 8 vCPUs (AMD EPYC, Intel Xeon)."]}